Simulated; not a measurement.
{"formula": "Sc6Co7Al16", "space_group": "Fm-3m", "property": "plasma frequency and Fermi velocity", "method": {"name": "r²SCAN", "program": "The DFT code and BoltzTraP2 26.3.1", "known_error": "In our tests on 28 metals, its plasma frequencies missed the measured ones by 13% in the median and were mostly too high, most of all in the magnets Fe and FeSn, at 1.7 and 2.6 times the measured."}, "notes": ["BoltzTraP2 interpolated the bands from 56 irreducible k-points. The sums over the Fermi surface are at 300 K, without spin–orbit coupling. The plasma frequency is Drude's, unscreened. All electrons are taken to have one mean free path λ, which isn't calculated. Correlations that make electrons heavier are left out."], "structure": {"cell": {"a": 11.983}, "sites": [["Sc", "24e", 0.2936, 0, 0], ["Co", "4a", 0, 0, 0], ["Co", "24d", 0, 0.25, 0.25], ["Al", "32f", 0.1189, 0.1189, 0.1189], ["Al", "32f", 0.3327, 0.3327, 0.3327]], "relaxed_in": "r²SCAN", "starting_structure": "a guess, made by putting other elements into another crystal's structure, and relaxing or resizing it with learned potentials"}, "values": {"plasma_frequency_eV": 2.18, "rms_fermi_velocity_1e5_m_per_s": 2.76, "resistivity_times_mean_free_path_1e-16_ohm_m2": 29.4}, "ground_state": {"method": "r²SCAN", "program": "dft", "energy_above_hull_meV_per_atom": 0, "magnetic_order": "none"}, "notes_on_the_results": {"notes": ["On their own k-mesh, these sums have 0.36 states per eV and atom at the Fermi level."]}, "run_times": {"this_property": ["r²SCAN single point with band energies, 5 runs (29 atoms, 5×5×5 k-mesh): from 7 s (bands at 29 k-points) to 55 s (bands at 320 k-points) on 16 vCPUs (AMD EPYC), summing to 2.4 min.", "BoltzTraP2, band interpolation and Boltzmann transport, 3 runs (29 atoms): from 3 s (13 bands, 16 irreducible k-points) to 5 s (12 bands, 56 irreducible k-points) on 4 vCPUs (Intel Xeon), summing to 11 s.", "Together these used 39 vCPU-minutes."]}}